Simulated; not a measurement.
{"formula": "AtCl3", "space_group": "Cmc2_1", "property": "relaxed structure and formation energy", "method": {"name": "r²SCAN+rVV10", "program": "our DFT code", "known_error": "On crystals of molecules or chains in our tests, it missed measured formation enthalpies by 0.07 eV per atom and volumes by 3% on average."}, "notes": ["The values with spin–orbit coupling rest on a further run, with no atom moved. All the others leave it out. In our tests on six compounds, our DFT code and VASP differed by 0.01 eV per atom on average in the coupling's effect on the formation energy.", "The hull is built from a list of measured and predicted phases of these elements, in the same method. Most of those were relaxed by a learned potential and then loosely by DFT, which in a few left the potential's cell as it was.", "A label such as Cl1 counts that element's sites, in the structure's order.", "Nearly all the compounds of At from which the hull is built are copies of like elements' compounds, so a missing competing phase is likelier than usual.", "Spin–orbit coupling, left out unless a result names it, is strong in At. In our r²SCAN tests it raised four astatides' formation energies by 0.2 eV per At atom, lowered KAtF₄'s by as much, and narrowed the astatides' gaps by up to 0.9 eV.", "Astatine has no stable isotope, so this crystal is radioactive.", "The gap of a halide in r²SCAN+rVV10 is typically 25 to 35% too narrow, by our tests."], "values": {"formation_energy_eV_per_atom": -0.47, "energy_above_hull_meV_per_atom": 24, "band_gap_eV": 1.56, "gap_is_direct": true, "least_direct_gap_eV": 1.56, "density_g_per_cm3": 4.28, "volume_Å3_per_atom": 30.65, "magnetic_order": "none", "formation_energy_with_spin_orbit_eV_per_atom": -0.534, "band_gap_with_spin_orbit_eV": 1.65, "least_direct_gap_with_spin_orbit_eV": 1.74, "dimensions_of_bonding": 1, "is_polar": true, "nearest_neighbours_Å": {"At–Cl": 2.46}, "neighbours": {"At": "4 Cl at 2.46 to 2.77 Å", "Cl1": "2 At at 2.75 and 2.77 Å (132° apart)", "Cl2": "1 At at 2.46 Å", "Cl3": "1 At at 2.48 Å"}, "lowest_mixture_of_other_formulas": [{"formula": "AtCl4", "space_group": "P2/c", "share_of_atoms": 0.625, "formation_energy_eV_per_atom": -0.406, "structure_is_by_analogy": true}, {"formula": "AtCl2", "space_group": "P1", "share_of_atoms": 0.375, "formation_energy_eV_per_atom": -0.417, "structure_is_by_analogy": true}], "energy_above_that_mixture_meV_per_atom": -59}, "structure": {"cell": {"a": 6.51, "b": 9.624, "c": 7.828}, "sites": [["At", "4a", 0, 0.1662, 0], ["Cl", "4a", 0, 0.0889, 0.3413], ["Cl", "4a", 0, 0.2672, 0.7112], ["Cl", "4a", 0, 0.4017, 0.1281]], "relaxed_in": "r²SCAN+rVV10", "before_relaxation": {"source": "a guess, made by putting other elements into another crystal's structure, with its cell estimated from like compounds, by learned potentials and a fit to DFT's volumes", "space_group": "Cmc2_1", "cell": {"a": 7.221, "b": 8.992, "c": 8.258}, "sites": [["At", "4a", 0, 0.1566, 0], ["Cl", "4a", 0, 0.1238, 0.3396], ["Cl", "4a", 0, 0.2344, 0.7046], ["Cl", "4a", 0, 0.4242, 0.0909]]}}, "notes_on_the_results": {"notes": ["DFT reaches this structure both by itself and after a learned potential has taken the relaxation's first steps. No distortion of lower symmetry was looked for, except any that an order of spins or orbitals brings, so the crystal may be unstable against one.", "Through its 4 Cl, At shares corners with 2 At (At–Cl–At 132°).", "The strongest bonds, judged by their lengths, form chains, and the shortest contact between those is Cl–Cl at 3.25 Å.", "The formation energy is relative to solid At₂ (a calculated form, as the solid has never been made) and Cl₂ molecules.", "The crystal lies 24 meV per atom above another structure of this formula, one built by analogy with a form of ICl₃, in space group P-1, made of separate At₂Cl₆ molecules. That structure has a formation energy of −0.494 eV per atom and 30.9 Å³ per atom, and is listed with 8 atoms in its primitive cell. On its own mesh of k-points, that structure's gap is 1.7 eV in r²SCAN+rVV10.", "No moments survive from a start with parallel spins.", "The band gap is direct, at the zone-boundary point k = (0, 1, 0). Here k is in the reciprocal axes of the conventional cell."]}, "run_times": {"relaxation_and_ground_state": ["The learned potential PET-MAD, first guess at the structure, which DFT may not use (8 atoms): 13 s on 4 vCPUs (AMD EPYC).", "Our DFT code, r²SCAN+rVV10 single point, 3 runs (8 atoms): from 9 s (36 k-points) to 47 s (45 k-points, spin-polarised) on 4 vCPUs (AMD EPYC), summing to 1.7 min.", "Our DFT code, r²SCAN+rVV10 relaxation, unconverged (8 atoms, 45 k-points, 30 steps): 4.9 min on 4 vCPUs (AMD EPYC).", "Our DFT code, r²SCAN+rVV10 relaxation, unconverged (8 atoms, 144 k-points, 30 steps): 3.3 min on 16 vCPUs (AMD EPYC).", "Our DFT code, r²SCAN+rVV10 relaxation, 4 runs (8 atoms): from 16 s (36 k-points, 2 steps) to 4.5 min (32 k-points, 35 steps) on 4 vCPUs (AMD EPYC), summing to 6.0 min.", "Our DFT code, r²SCAN+rVV10 relaxation (8 atoms, 144 k-points, 2 steps): 23 s on 16 vCPUs (Intel Xeon).", "Our DFT code, r²SCAN+rVV10 single point with band energies, 2 runs (8 atoms, 48 k-points): 15 s (bands at 23 k-points) and 20 s (bands at 63 k-points) on 4 vCPUs (AMD EPYC).", "Our DFT code, r²SCAN+rVV10+SOC single point with band energies (8 atoms, 36 k-points, bands at 11 k-points): 26 s on 16 vCPUs (AMD EPYC).", "Together these used 2.0 vCPU-hours."]}}